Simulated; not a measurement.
{"property": "cleavage with guests", "host": "Cu", "host_structure": "fcc", "plane": "(1 1 1)", "guest": "Pb on Cu sites", "coverage": "4.52 per nm², which is 1 in 4 of the plane's own cells", "series": ["The cleavage of fcc Cu on (1 1 1), with guests on Cu sites, 1 in 4 cells", "The cleavage of fcc Cu on (1 1 1), with Pb on Cu sites"], "definition": "The guests lie in an ordered sheet at the cut. The work of separation is the energy to part the crystal at a cut, per unit area, and so is the sum of the two new faces' energies. The rigid one moves the two sides apart with no atom relaxed, and the traction is its slope with the opening. The relaxed work's change for each guest is the guest's energy on the new face less that in the crystal, which is the segregation energy in Rice and Wang's theory of embrittlement. A negative one weakens the crystal. The number of guests is fixed, as in a fast fracture, and every cell is neutral. The relaxed work takes them from their lowest form in the crystal to their lowest on a face, and the rigid one parts the crystal as it has relaxed around them. The rigid values are those of one cut. The cut one layer further along, or one that leaves the guests on the other half, can be weaker. Other defects of the same atoms in the crystal, such as an interstitial guest beside a vacancy, weren't searched, and may be lower. The z axis is the plane's normal, so a slab's upper face is (1 1 1).", "method": "r²SCAN in VASP 6.6.1 (a patched build), on 28 sites that are 14.4 Å thick, in a cell of 5.05 × 5.05 Å at 60°, with about 12.5 Å of vacuum once they're apart. The learned potential PET-MAD ranked the plane's cuts, of which r²SCAN's lowest was taken, and searched the clean faces for a reconstruction in this cell. It then relaxed the guest from the faces' outermost Cu sites, and from each sort of Cu site in the crystal, in 22 relaxations. r²SCAN relaxed the lowest forms, and every value and structure here is DFT's. In the crystal the plane's lattice and the cell's lean were held, and its height relaxed on the coarser mesh, so the traction at no opening isn't quite zero. The guest was given no moment of its own in its relaxations. Proposed forms in which a layer peels off, or a whole dense plane of a clean face slides onto other sites, were left out, since in a metastable crystal they begin another phase. The slab's middle, with 4 of its atoms, was held as in the crystal. The rest was relaxed on 36 k-points, and the energy is on 108 k-points, with Methfessel–Paxton smearing of 0.3 eV and, where its faces differ, a dipole correction. A relaxation had that only if the slab has a gap and its two vacuum levels differ by over 1 eV. The closed cell has the same points in the plane, and its cut was opened by lengthening its third vector, with fewer points along that as it opens, which can move the curve's tail by up to 3% of the work. All values are from plane waves to 600 eV and the PAW datasets Cu_GW and Pb_d_GW. Stresses were corrected for the basis's Pulay stress. The clean cells were run without spin. PBEsol, RPBE and r²SCAN+rVV10 repeated the key energies, and the traction at r²SCAN's peak, as single points on its structures, strained to their own lattices, but for r²SCAN+rVV10, which is on r²SCAN's. The other functionals had the starting moments of r²SCAN's magnetic states, and tried no others. Bader's charges are from critic2. Neighbours are listed out to 3.08 Å, or to 1.22 times the nearest one's distance if that is more, and gaps are those on the k-mesh. There is no spin–orbit coupling, zero-point motion or temperature.", "known_errors": "On the cases calculated so far, the main method missed its check against published measurements, most of them taken from abstracts or at second hand: against solutes' measured enthalpies of segregation to elements' surfaces, the sign was right in 63 of 69. The size was off by 85% (0.33 eV) at the median of 30, and typically 1.7 times the measured one, and the order was right in 87% of the pairs whose measurements differ by over 30%. In a few tests, a finer k-mesh, a thicker slab or single points in a second code, our DFT code, moved a guest's change in the relaxed work by about 0.01 eV, or under 1% of its cell's work. A harder search of 9 random cases moved none by over 0.01 eV. Those forms are included, but a face, or a guest on a site, may have a lower one too. The changes in the rigid work and the traction depend far more on the guest's form, and on how it lies to the cut: with N in AlN, two equally low forms give the first as 0.0 and −1.0 eV. ", "change_in_the_relaxed_work_eV_per_guest": {"r2SCAN": -2.6, "PBEsol": -2.46, "RPBE": -2.15, "r2SCAN+rVV10": -2.59}, "agreement_on_that_change": "The methods agree on the sign. They span 0.45 eV, or 18% of their mean size.", "change_in_the_relaxed_work_percent": {"r2SCAN": -59.9, "PBEsol": -54.6, "RPBE": -66.2, "r2SCAN+rVV10": -50.4}, "change_in_the_rigid_work_eV_per_guest": {"r2SCAN": -1.59, "PBEsol": -1.52, "RPBE": -1.28, "r2SCAN+rVV10": -1.61}, "change_in_the_peak_traction_percent": {"r2SCAN": -36.0, "PBEsol": -31.7, "RPBE": -35.3, "r2SCAN+rVV10": -33.4}, "agreement_on_the_traction's_change": "The methods agree on the sign. They span 4.3 percentage points, or 13% of their mean size.", "relaxed_work_of_separation_J_per_m2": {"with_guests": {"r2SCAN": 1.261, "PBEsol": 1.493, "RPBE": 0.751, "r2SCAN+rVV10": 1.848}, "clean": {"r2SCAN": 3.14, "PBEsol": 3.29, "RPBE": 2.22, "r2SCAN+rVV10": 3.72}}, "peak_traction_GPa": {"with_guests": {"r2SCAN": 14.2, "PBEsol": 16.2, "RPBE": 11.2, "r2SCAN+rVV10": 16.0}, "clean": {"r2SCAN": 22.2, "PBEsol": 23.7, "RPBE": 17.3, "r2SCAN+rVV10": 24.0}}, "cut": {"bonds_broken_in_the_cell": "12 Cu–Cu of 2.53 Å", "outermost_atoms": "4 Cu on both faces", "gap_between_its_atomic_planes_ang": 2.06}, "perfect_crystal_r2SCAN": {"space_group": "Fm-3m (225)", "conventional_cell_to_which_the_indices_refer": {"a_ang": 3.573}, "atoms": [{"element": "Cu", "neighbours_ang": "12 Cu at 2.527", "bader_charge_e": 0.0}]}, "guest_in_the_crystal_r2SCAN": {"distance_from_the_cut's_middle_ang": 1.15, "neighbours_ang": "6 Cu at 2.527, 6 Cu at 2.740", "bader_charge_e": 0.14, "expansion_along_the_normal_ang": 0.4, "starts_on_the_coarser_mesh": [{"start": "one of the search's", "ended": "as the one given"}], "structure": {"cell_ang": [[5.053, 0.0, 0.0], [2.527, 4.376, 0.0], [-2.527, -1.459, 14.839]], "atoms_ang": ["Cu 1.263 0.729 1.138", "Cu 2.521 1.455 3.261", "Cu 3.790 2.188 5.320", "Cu 5.051 2.916 7.386", "Cu 6.317 3.647 9.420", "Cu 7.552 4.360 11.481", "Cu 2.498 2.934 1.238", "Cu 3.790 3.654 3.261", "Cu 5.051 4.378 5.333", "Cu 6.317 5.109 7.386", "Cu 7.574 5.839 9.458", "Cu 8.844 6.597 11.481", "Cu 10.107 7.294 13.779", "Cu 3.790 0.697 1.238", "Cu 5.059 1.455 3.261", "Cu 6.317 2.185 5.333", "Cu 7.583 2.916 7.386", "Cu 8.844 3.640 9.458", "Cu 10.135 4.360 11.481", "Cu 11.370 5.106 13.779", "Cu 5.082 2.934 1.238", "Cu 6.317 3.647 3.299", "Cu 7.583 4.378 5.333", "Cu 8.844 5.106 7.399", "Cu 10.113 5.839 9.458", "Cu 11.370 6.565 11.582", "Cu 12.634 7.294 13.779", "Pb 8.844 5.106 13.779"]}}, "guest_on_a_face_r2SCAN": {"face": "upper", "height_over_the_host's_outermost_atom_ang": 0.99, "neighbours_ang": "6 Cu at 2.714", "bader_charge_e": 0.2, "work_function_eV": {"upper_face": 4.09, "lower_face": 4.85}, "starts_on_the_coarser_mesh": [{"start": "one of the search's", "ended": "as the one given"}], "structure": {"cell_ang": [[5.053, 0.0, 0.0], [2.527, 4.376, 0.0], [0.0, 0.0, 24.9]], "atoms_ang": ["Cu 1.264 0.729 6.298", "Cu 2.527 1.459 8.337", "Cu 3.791 2.188 10.388", "Cu 5.054 2.918 12.439", "Cu 6.317 3.647 14.512", "Cu 7.595 4.385 16.557", "Cu 2.527 2.918 6.298", "Cu 3.791 3.647 8.337", "Cu 5.053 4.377 10.387", "Cu 6.317 5.106 12.439", "Cu 7.582 5.834 14.497", "Cu 8.844 6.548 16.557", "Cu 10.109 7.293 18.559", "Cu 3.791 0.729 6.298", "Cu 5.054 1.459 8.337", "Cu 6.317 2.187 10.387", "Cu 7.581 2.918 12.439", "Cu 8.844 3.648 14.497", "Cu 10.093 4.385 16.557", "Cu 11.371 5.108 18.559", "Cu 5.054 2.918 6.298", "Cu 6.317 3.647 8.338", "Cu 7.581 4.377 10.387", "Cu 8.844 5.106 12.439", "Cu 10.106 5.834 14.497", "Cu 11.371 6.565 16.535", "Cu 12.633 7.293 18.559", "Pb 8.844 5.106 19.549"]}}, "clean_slab_r2SCAN": {"work_function_eV": 4.85, "largest_move_from_the_crystal's_sites_ang": 0.03}, "rigid_opening_with_guests_r2SCAN": {"columns": ["opening_ang", "energy_J_per_m2", "traction_GPa"], "rows": ["0 | 0.0 | 1.03", "0.25 | 0.199 | 12.4", "0.45 | 0.468 | 14.2", "0.65 | 0.746 | 13.4", "0.9 | 1.055 | 11.3", "1.4 | 1.499 | 6.76", "2.2 | 1.823 | 2.33", "apart | 1.993 | –"]}, "rigid_opening_clean_r2SCAN": {"columns": ["opening_ang", "energy_J_per_m2", "traction_GPa"], "rows": ["0 | 0.0 | -0.19", "0.25 | 0.274 | 18.7", "0.45 | 0.694 | 22.2", "0.65 | 1.133 | 21.2", "0.9 | 1.622 | 17.8", "1.4 | 2.318 | 10.5", "2.2 | 2.866 | 4.09", "apart | 3.148 | –"]}, "run_times": ["r²SCAN relaxation of the crystal, in VASP (1 atoms): 227 s on 16 vCPUs (AMD EPYC).", "a search of cuts and their faces on the learned potential PET-MAD (7 atoms): 66 s on 16 vCPUs (Intel Xeon).", "r²SCAN relaxation of a slab, in VASP (7 atoms): 104 s on 16 vCPUs (AMD EPYC).", "r²SCAN relaxation of a slab, from a shake, in VASP (7 atoms): 236 s on 16 vCPUs (AMD EPYC).", "a search of faces in a wider cell on the learned potential PET-MAD (28 atoms): 185 s on 16 vCPUs (AMD EPYC).", "r²SCAN relaxation of a slab, in VASP, 2 runs (28 atoms): 208 to 830 s each on 32 vCPUs (AMD EPYC).", "r²SCAN relaxation of a slab, from a shake, in VASP (28 atoms): 1,334 s on 32 vCPUs (AMD EPYC).", "a search of a guest's sites on the learned potential PET-MAD (28 atoms): 189 s on 16 vCPUs (AMD EPYC).", "r²SCAN single point of the closed cell, in VASP, 3 runs (28 atoms): 262 to 1,168 s each on 32 vCPUs (AMD EPYC, Intel Xeon).", "r²SCAN single point of a slab, in VASP, 4 runs (28 atoms): 342 to 851 s each on 32 vCPUs (AMD EPYC).", "r²SCAN single point of a partly opened cut, in VASP, 12 runs (28 atoms): 322 to 660 s each on 32 vCPUs (AMD EPYC, Intel Xeon).", "PBEsol relaxation of the crystal, in VASP (1 atoms): 38 s on 16 vCPUs (AMD EPYC).", "PBEsol single point of the closed cell, in VASP, 2 runs (28 atoms): 480 to 706 s each on 32 vCPUs (AMD EPYC).", "PBEsol single point of a slab, in VASP, 4 runs (28 atoms): 216 to 386 s each on 32 vCPUs (AMD EPYC).", "PBEsol single point of a partly opened cut, in VASP, 2 runs (28 atoms): 182 to 206 s each on 32 vCPUs (AMD EPYC, Intel Xeon).", "RPBE relaxation of the crystal, in VASP (1 atoms): 43 s on 16 vCPUs (AMD EPYC).", "RPBE single point of the closed cell, in VASP, 2 runs (28 atoms): 441 to 757 s each on 32 vCPUs (AMD EPYC, Intel Xeon).", "RPBE single point of a slab, in VASP, 4 runs (28 atoms): 289 to 560 s each on 32 vCPUs (AMD EPYC).", "RPBE single point of a partly opened cut, in VASP, 2 runs (28 atoms): 268 to 343 s each on 32 vCPUs (AMD EPYC, Intel Xeon).", "r²SCAN+rVV10 single point of the closed cell, in VASP, 2 runs (28 atoms): 881 to 982 s each on 32 vCPUs (AMD EPYC).", "r²SCAN+rVV10 single point of a slab, in VASP, 4 runs (28 atoms): 476 to 911 s each on 32 vCPUs (AMD EPYC, Intel Xeon).", "r²SCAN+rVV10 single point of a partly opened cut, in VASP, 2 runs (28 atoms): 371 to 475 s each on 32 vCPUs (AMD EPYC, Intel Xeon).", "r²SCAN relaxation of the crystal with its guest, in VASP (28 atoms): 727 s on 32 vCPUs (AMD EPYC)."]}